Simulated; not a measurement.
{"formula": "Bi2ZnO6", "space_group": "P4_2/mnm", "property": "band gap", "method": {"name": "HSE06, without phonons or spin–orbit coupling, but for the values that name the coupling", "program": "dft", "known_error": "In our tests on 31 oxides and halides of Zn, Cd, Ga, In, Ge, Sn or Sb, HSE06's gap was nearly always narrower than the measured one, by 0.55 eV on average."}, "notes": ["HSE06's band edges were sought on its k-mesh, at points where the ground state's bands lie at or near their edges, and where its own levels pointed to a narrower gap. So a place that symmetry doesn't fix is usually taken from those bands, and is only rough.", "The change that spin–orbit coupling makes to the gap is from HSE06 made self-consistent with it.", "Coordinates of k are in the reciprocal axes of the conventional cell."], "caution": "The crystal's structure or ground state is in some doubt; see the notes after the results.", "values": {"band_gap_eV": 0.51, "gap_type": "indirect", "valence_top_at": "near k = (0.41, 0, 0)", "conduction_bottom_at": "Γ", "least_direct_gap_eV": 0.6, "least_direct_gap_at": "Γ", "band_gap_with_spin_orbit_eV": 0.55, "least_direct_gap_with_spin_orbit_eV": 0.66}, "measured": ["Measured: band gap 1.8 eV (approximate, n-type conductor).", "Measured: band gap 1.8 eV (approximate, n-type conducting).", "Measured: optical gap 1.7 eV (diffuse reflectance).", "Measured: optical gap 1.53 eV (diffuse reflectance)."], "structure": {"cell": {"a": 4.853, "c": 9.78}, "sites": [["Bi", "4e", 0, 0, 0.3328], ["Zn", "2a", 0, 0, 0], ["O", "4f", 0.3029, 0.3029, 0], ["O", "8j", 0.3074, 0.3074, 0.3346]], "relaxed_in": "r²SCAN", "starting_structure": "a guess, made by putting other elements into another crystal's structure, and relaxing or resizing it with learned potentials"}, "ground_state": {"method": "r²SCAN", "program": "dft", "energy_above_hull_meV_per_atom": 48, "band_gap_eV": 0.0, "band_gap_with_spin_orbit_eV": 0.0, "magnetic_order": "none"}, "notes_on_the_results": {"notes": ["The structure was relaxed as a metal's, since r²SCAN leaves it no gap.", "The remaining notes are on the crystal's structure and ground state.", "The ground state's bands, in r²SCAN, touch or overlap only slightly, and that functional can close a real gap."]}, "run_times": {"this_property": ["HSE06 single point with band energies, 4 runs (18 atoms): from 31 s (64 k-points, bands at 3 k-points) to 53 s (75 k-points, bands at 11 k-points) on 16 vCPUs (AMD EPYC), summing to 2.7 min.", "HSE06+SOC single point with band energies, 2 runs (18 atoms, 75 k-points): 3.4 min (bands at 1 k-point) and 3.8 min (bands at 5 k-points) on 32 vCPUs (AMD EPYC).", "Together these used 4.5 vCPU-hours."]}}